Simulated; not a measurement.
{"formula": "CaYSi4", "space_group": "I-4m2", "property": "plasma frequency and Fermi velocity", "method": {"name": "r²SCAN", "program": "The DFT code and BoltzTraP2 26.3.1", "known_error": "In our tests on 28 metals, its plasma frequencies missed the measured ones by 13% in the median and were mostly too high, most of all in the magnets Fe and FeSn, at 1.7 and 2.6 times the measured."}, "notes": ["BoltzTraP2 interpolated the bands from 161 irreducible k-points. The sums over the Fermi surface are at 300 K, without spin–orbit coupling. The plasma frequency is Drude's, unscreened. All electrons are taken to have one mean free path λ, which isn't calculated. Correlations that make electrons heavier are left out."], "values": {"plasma_frequency_eV": 4.58, "rms_fermi_velocity_1e5_m_per_s": 7.01, "resistivity_times_mean_free_path_1e-16_ohm_m2": 18.3, "lowest_plasma_frequency_eV": 2.98, "highest_plasma_frequency_eV": 5.2, "resistivity_times_mean_free_path_along_best_axis_1e-16_ohm_m2": 15.5, "resistivity_times_mean_free_path_along_worst_axis_1e-16_ohm_m2": 29.1}, "structure": {"cell": {"a": 4.257, "c": 13.237}, "sites": [["Ca", "2a", 0, 0, 0], ["Y", "2c", 0, 0.5, 0.25], ["Si", "4e", 0, 0, 0.4126], ["Si", "4f", 0, 0.5, 0.6646]], "relaxed_in": "r²SCAN", "starting_structure": "a guess, made by putting other elements into another crystal's structure, and relaxing or resizing it with learned potentials"}, "ground_state": {"method": "r²SCAN", "program": "dft", "energy_above_hull_meV_per_atom": 43, "magnetic_order": "none"}, "notes_on_the_results": {"notes": ["The plasma frequency is 5.20 eV in the ab plane and 2.98 along c, with a root mean square of 4.58. On their own k-mesh, these sums have 0.33 states per eV and atom at the Fermi level.", "The resistivity times λ is 15.5 × 10⁻¹⁶ Ω m² in the ab plane and 29.1 along c, with a harmonic mean of 18.3."]}, "run_times": {"this_property": ["r²SCAN single point with band energies, 2 runs (6 atoms, 400 k-points): 15 s (bands at 87 k-points) and 20 s (bands at 161 k-points) on 4 vCPUs (AMD EPYC).", "r²SCAN single point with band energies (6 atoms, 400 k-points, bands at 320 k-points): 8 s on 16 vCPUs (AMD EPYC).", "BoltzTraP2, band interpolation and Boltzmann transport, 2 runs (6 atoms, 3 bands): 10 s (87 irreducible k-points) and 10 s (161 irreducible k-points) on 4 vCPUs (AMD EPYC).", "Together these used 5.8 vCPU-minutes."]}}